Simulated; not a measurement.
{"formula": "Ca3CuIn3Sn2", "space_group": "P-62m", "property": "Bader charges", "method": {"name": "r²SCAN, with Bader's analysis of the density", "program": "our DFT code", "known_error": "In our tests on over 100 crystals, our DFT code's and VASP's mean charges of an element differed by 0.01 e in the median, and by about 0.3 e at most, in perchlorates, where our DFT code's match a calculation with all the electrons."}, "notes": ["A Bader charge is not an oxidation state: in a salt it's usually smaller, and in an alloy it also counts how the atoms share the space.", "Our own script averages the atoms' charges, and gives any maximum of the density on a bond between two like atoms of a non-metal or metalloid to those atoms.", "Electrons between the atoms, as in an electride, count as an atom's unless the density has a maximum there.", "The values leave out spin–orbit coupling."], "values": {"mean_charges_e": {"Ca": 1.36, "Cu": -0.69, "In": -0.25, "Sn": -1.31}, "mean_basin_volumes_Å3": {"Ca": 15.0, "Cu": 21.7, "In": 28.3, "Sn": 38.2}}, "structure": {"cell": {"a": 7.631, "c": 4.521}, "sites": [["Ca", "3f", 0.4046, 0, 0], ["Cu", "1a", 0, 0, 0], ["In", "3g", 0.7667, 0, 0.5], ["Sn", "2d", "1/3", "2/3", 0.5]], "relaxed_in": "r²SCAN", "starting_structure": "a guess, made by putting other elements into a known structure and scaling its cell"}, "ground_state": {"method": "r²SCAN", "program": "our DFT code", "energy_above_hull_meV_per_atom": 24, "magnetic_order": "none"}, "run_times": {"this_property": ["Our DFT code, r²SCAN single point with Bader charges (9 atoms, 539 k-points): 36 s on 4 vCPUs (Intel Xeon)."]}}